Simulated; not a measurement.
{"formula": "Lu2Ta2O7", "space_group": "Fd-3m", "property": "plasma frequency and Fermi velocity", "method": {"name": "r²SCAN", "program": "The DFT code and BoltzTraP2 26.3.1", "known_error": "In our tests on 28 metals, its plasma frequencies missed the measured ones by 13% in the median and were mostly too high, most of all in the magnets Fe and FeSn, at 1.7 and 2.6 times the measured."}, "notes": ["BoltzTraP2 interpolated the bands from 9880 irreducible k-points. The sums over the Fermi surface are at 300 K, without spin–orbit coupling. The plasma frequency is Drude's, unscreened. All electrons are taken to have one mean free path λ, which isn't calculated. Correlations that make electrons heavier are left out."], "caution": "Some of these results are doubtful; see the notes after them.", "values": {"plasma_frequency_eV": 1.17, "rms_fermi_velocity_1e5_m_per_s": 2.66, "resistivity_times_mean_free_path_1e-16_ohm_m2": 99.2}, "structure": {"origin_choice": 2, "cell": {"a": 10.145}, "sites": [["Lu", "16c", 0, 0, 0], ["Ta", "16d", 0.5, 0.5, 0.5], ["O", "8a", 0.125, 0.125, 0.125], ["O", "48f", 0.4015, 0.125, 0.125]], "relaxed_in": "r²SCAN", "starting_structure": "a guess, made by putting other elements into another crystal's structure, and relaxing or resizing it with learned potentials"}, "ground_state": {"method": "r²SCAN", "program": "dft", "energy_above_hull_meV_per_atom": 126, "magnetic_order": "none"}, "notes_on_the_results": {"notes": ["On their own k-mesh, these sums have 0.089 states per eV and atom at the Fermi level.", "In this method it has few carriers, whose number rests on a slight overlap of the bands, so these figures are only rough.", "The remaining notes are on the crystal's structure and ground state.", "The ground state's bands, in r²SCAN, touch or overlap only slightly, and that functional can close a real gap."]}, "run_times": {"this_property": ["r²SCAN single point with band energies (22 atoms, 6×6×6 k-mesh, bands at 20 k-points): 18 s on 4 vCPUs (AMD EPYC).", "r²SCAN single point with band energies, 18 runs (22 atoms, 6×6×6 k-mesh): from 11 s (bands at 35 k-points) to 3.1 min (bands at 2,470 k-points) on 16 vCPUs (AMD EPYC), summing to 20 min.", "BoltzTraP2, band interpolation and Boltzmann transport, 6 runs (22 atoms, 6 bands): from 3 s (20 irreducible k-points) to 29 s (1,330 irreducible k-points) on 4 vCPUs (Intel Xeon), summing to 48 s.", "BoltzTraP2, band interpolation and Boltzmann transport, 2 runs (22 atoms, 6 bands): 2.4 min (3,654 irreducible k-points) and 18 min (9,880 irreducible k-points) on 32 vCPUs (Intel Xeon).", "Together these used 17 vCPU-hours."]}}